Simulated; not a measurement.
{"material": "I4/mmm MoSi₂(001) on Fm-3m Cs₂ZrCl₆(100)", "family": "metals on semiconductors and insulators", "design": {"substrate": "Cs2ZrCl6", "film": "MoSi2", "fit": 1}, "method": "One abrupt interface between two stoichiometric slabs in vacuum, at 0 K, with the film strained to the substrate. Indices are on the axes of each space group's standard setting. Each crystal was relaxed beforehand in r²SCAN+rVV10 in VASP. The learned potential PET-MAD ranked its faces and endings, and with D3 chose the arrangement, and but for magnetic metals and some other magnets set the film's thinning and inner displacements and each slab's far face, which DFT holds as they are. r²SCAN+rVV10 in our DFT code (PAW, 480 eV, dipole correction) relaxed up to 6 Å on each side of the interface, and the same atoms of each slab alone, for up to three pairs of endings. The values are those of the pair with the highest work of separation less the cost of its two cuts, which is the potential's less what the bare slabs gain in DFT. Band edges are those of the unstrained bulk crystals in HSE06, plus any spin–orbit shift from r²SCAN in VASP, lined up by the atoms' potentials in each slab's middle, and followed to the interface along any field there.", "check_against_measurements": {"summary": "The barriers were compared with published measurements on 249 pairs, whatever face was measured and with a pair's two barriers related by its measured gap, and were 0.45 eV off for electrons and 0.53 for holes (root mean square), with the largest misses on wide gaps. Their differences between two substrates under one metal beat predicting none, though for electrons only narrowly without the gaps of over 5 eV, but those between two metals on one substrate didn't: they were 0.44 eV off against 0.38, though 70% of those measured at 0.2 eV or more had the right sign. The works were compared with those of 62 pairs, mostly from liquid drops on ceramics or glass and then raised by 28% (the median by which the solid metals' calculated surface energies exceed their liquids' measured surface tensions), and were 0.76 J/m² too high on average, most of all on nitrides, SiC and diamond, and their differences were worse than predicting none (1.04 against 0.54 J/m²). The dipole is unchecked. Where two metals' barriers were calculated to differ by 0.65 eV or more, the measured difference was typically a third of that, so a ranking of metals is the calculation's, and may not hold in real contacts. The 25 electron barriers that were calculated at 0.6 eV or less, with 1.5 eV or more for holes, were 0.5 eV too low on average. About a fifth of the library was added after this comparison: most of its magnets, ordered alloys and semimetals, every crystal of over 24 atoms, and those with Pr, Nd or a noble gas. Eleven electron barriers with those metals, seven of them Cr's, were then 0.77 eV off, or 0.43 without Cr on BN, which was 2.2 eV too low. Three more were stopped unfinished.", "properties": {"electron barrier": {"bar": "missed, with an error in a change of substrate of 0.63 eV, against a bar of 0.40 and 1.31 for predicting no change", "least_change_taken_as_resolved": "0.65 eV"}, "hole barrier": {"bar": "missed, with an error in a change of substrate of 0.80 eV, against a bar of 0.40 and 1.71 for predicting no change", "least_change_taken_as_resolved": "0.8 eV"}}, "failed": {"a barrier's change between two metals on one substrate": "an error of 0.44 eV, against a bar of 0.40 and 0.38 for predicting no change", "work of separation": "an error in a change of 1.04 J/m², against a bar of 0.45 and 0.54 for predicting no change"}}, "known_limit": "Against measurements of liquid metals on crystals with a gap, this method's works of separation did worse than predicting no change. They are those of ideal, clean faces, and can be many times the measured ones, above all on diamond, SiC and nitrides. Our DFT code often warns that a k-mesh, which is shifted off Γ, lacks the crystal's symmetry. For 107 bulk crystals with that warning, the HSE06 gaps were within 0.1 eV of VASP's. Its effect on the slabs is untested.", "warnings": ["Nothing tests how far the two crystals would react in time, or whether this interface could be grown. Other faces, endings or oxygen contents can give very different values."], "caution": "Some of these results are doubtful; see the notes after them.", "substrate": {"formula": "Cs2ZrCl6", "space_group": "Fm-3m", "lattice_lengths_A": [10.317, 10.317, 10.317], "face": "(100)", "cells_in_the_ending": 1, "outer_planes_before_relaxing": "CsCl, ZrCl₄ at 2.6 Å (the cut goes through a plane of Cs₂Cl₂, and leaves it partly filled, with CsCl)", "on_the_relaxed_bare_face": "each element's outermost atom lies at a depth of 0.0 Å for Cl, 0.2 Å for Cs and 2.5 Å for Zr", "hse06_gap_eV": 4.92, "r2scan_rvv10_gap_without_spin_orbit_coupling_eV": 4.04, "spin_orbit_coupling_included": true, "bare_ionisation_energy_eV": 6.62, "bare_electron_affinity_eV": 1.69}, "film": {"formula": "MoSi2", "space_group": "I4/mmm", "lattice_lengths_A": [3.198, 3.198, 7.817], "face": "(001)", "cells_in_the_ending": 1, "outer_planes_before_relaxing": "Si, Mo at 1.3 Å, Si at 2.6 Å", "on_the_relaxed_bare_face": "each element's outermost atom lies at a depth of 0.0 Å for Si and 1.2 Å for Mo", "note": "The lattice lengths are the unstrained crystal's, and the bare levels the strained film's.", "bare_work_function_eV": 4.63}, "fit": "5 cells of MoSi₂(001) on 1 of Cs₂ZrCl₆(100), with [2-10] along [011], in 53.2 Å² and 81 atoms; the film is strained by +2.0% and +2.0% in the plane and −0.3% along its normal", "values": {"electron_barrier_eV": 2.03, "hole_barrier_eV": 2.89, "work_of_separation_J_per_m2": 0.18, "shortest_distance_across_A": 2.94, "interface_dipole_eV": 0.9}, "standard_errors": {}, "definitions": {"electron_barrier_eV": "The substrate's conduction edge less the Fermi level.", "hole_barrier_eV": "The Fermi level less the substrate's valence edge.", "work_of_separation_J_per_m2": "The energy to part the interface into two relaxed slabs, with the film still strained.", "shortest_distance_across_A": "The shortest distance between an atom of the substrate and one of the film.", "interface_dipole_eV": "How far joining raises the film's levels against the substrate's, from where a common vacuum level puts them."}, "search": ["the learned potential PET-MAD, with D3's dispersion, relaxed 32 placings, and has a work of separation of 0.17 J/m² for this one", "Cs₂ZrCl₆ ends, before relaxing and in one cell of its face, in CsCl, ZrCl₄ at 2.6 Å (the cut goes through a plane of Cs₂Cl₂, and leaves it partly filled, with CsCl)", "MoSi₂ ends, before relaxing and in one cell of its face, in Si, Mo at 1.3 Å, Si at 2.6 Å"], "other_endings": [], "bonding": "shortest distance across 2.94 Å (Si–Cl, the film's atom first); contacts within 1.17 times their covalent radii and 0.7 Å of both atoms' shortest: Si–Cs 3.8 per nm² at 3.64–3.67 Å", "structure": {"cell_A": [[7.295, 0.0, 0.0], [0.0, 7.295, 0.0], [0.0, 0.0, 48.0]], "symbols": "Cs Cl Zr Cl Cl Cl Cl Cl Cs Cs Cl Zr Cl Cl Cl Cl Cl Cs Cs Cl Zr Cl Cl Cl Cl Cl Cs Cs Cl Zr Cl Cl Cl Cl Cl Cs Si Mo Si Si Mo Si Si Mo Si Si Mo Si Si Mo Si Si Mo Si Si Mo Si Si Mo Si Si Mo Si Si Mo Si Si Mo Si Si Mo Si Si Mo Si Si Mo Si Si Mo Si", "substrate_atoms": 36, "positions_from_the_learned_potential_A": [[3.63, 7.29, 7.59], [3.64, 3.64, 7.35], [3.65, 3.65, 9.84], [1.9, 5.39, 9.86], [5.39, 1.89, 9.86], [1.91, 1.89, 9.87], [5.39, 5.4, 9.86], [3.65, 3.65, 12.32], [0.01, 3.65, 12.44], [3.65, 7.29, 12.5], [7.29, 7.29, 12.6], [0.0, 0.0, 15.08], [5.55, 1.75, 15.08], [1.75, 5.55, 15.08], [5.55, 5.55, 15.08], [1.75, 1.75, 15.08], [0.0, 0.0, 17.55], [3.65, 0.0, 17.66], [7.3, 3.65, 17.66], [3.65, 3.65, 17.76], [3.65, 3.65, 20.24], [1.9, 5.4, 20.24], [5.4, 1.9, 20.24], [1.9, 1.9, 20.24], [5.4, 5.4, 20.24], [3.64, 3.65, 22.72], [7.29, 3.65, 22.77], [3.63, 7.28, 22.84], [7.28, 7.28, 22.97], [7.26, 0.02, 25.41], [5.53, 1.76, 25.39], [1.72, 5.59, 25.48], [5.53, 5.58, 25.46], [1.75, 1.72, 25.43], [7.2, 0.1, 28.01], [0.03, 3.61, 27.53], [1.22, 4.75, 40.65], [1.95, 6.94, 39.45], [1.22, 4.75, 38.18], [0.49, 2.56, 36.89], [1.22, 4.75, 35.63], [1.95, 6.94, 34.35], [1.22, 4.75, 33.07], [1.95, 6.95, 31.81], [1.24, 4.78, 30.61], [2.68, 1.83, 40.65], [3.41, 4.02, 39.45], [2.68, 1.83, 38.18], [1.95, 6.94, 36.89], [2.68, 1.83, 35.63], [3.41, 4.02, 34.35], [2.67, 1.84, 33.06], [3.4, 4.02, 31.81], [2.68, 1.83, 30.57], [5.6, 3.29, 40.65], [6.33, 5.48, 39.45], [5.6, 3.29, 38.18], [4.87, 1.1, 36.89], [5.6, 3.29, 35.63], [6.32, 5.48, 34.35], [5.59, 3.28, 33.06], [6.32, 5.48, 31.8], [5.56, 3.28, 30.59], [7.06, 0.37, 40.65], [0.49, 2.56, 39.45], [7.06, 0.37, 38.18], [6.32, 5.48, 36.89], [7.05, 0.37, 35.63], [0.49, 2.56, 34.35], [7.05, 0.38, 33.08], [0.49, 2.56, 31.79], [7.06, 0.35, 30.63], [4.14, 6.21, 40.65], [4.87, 1.1, 39.45], [4.14, 6.21, 38.18], [3.41, 4.02, 36.89], [4.14, 6.21, 35.63], [4.86, 1.1, 34.35], [4.14, 6.2, 33.07], [4.86, 1.09, 31.8], [4.12, 6.21, 30.6]], "relaxed_positions_A": [[3.63, 7.29, 7.59], [3.64, 3.64, 7.35], [3.65, 3.65, 9.84], [1.9, 5.39, 9.86], [5.39, 1.89, 9.86], [1.91, 1.89, 9.87], [5.39, 5.4, 9.86], [3.65, 3.65, 12.32], [0.01, 3.65, 12.44], [3.65, 7.29, 12.5], [7.29, 7.29, 12.6], [0.0, 0.0, 15.08], [5.55, 1.75, 15.08], [1.75, 5.55, 15.08], [5.55, 5.55, 15.08], [1.75, 1.75, 15.08], [0.0, 0.0, 17.55], [3.65, 0.0, 17.66], [7.3, 3.65, 17.66], [3.65, 3.65, 17.76], [3.65, 3.65, 20.24], [1.9, 5.4, 20.24], [5.4, 1.9, 20.24], [1.9, 1.9, 20.24], [5.4, 5.4, 20.24], [3.64, 3.65, 22.7], [7.29, 3.65, 22.76], [3.63, 7.29, 22.8], [7.28, 7.29, 22.84], [7.28, 0.01, 25.3], [5.53, 1.75, 25.29], [1.74, 5.57, 25.31], [5.53, 5.56, 25.31], [1.73, 1.75, 25.29], [7.27, 0.02, 27.82], [-0.0, 3.64, 27.49], [1.23, 4.75, 40.77], [1.95, 6.94, 39.56], [1.22, 4.75, 38.3], [0.49, 2.56, 37.01], [1.22, 4.75, 35.75], [1.95, 6.94, 34.46], [1.22, 4.75, 33.18], [1.95, 6.93, 31.88], [1.22, 4.76, 30.73], [2.68, 1.83, 40.77], [3.41, 4.02, 39.56], [2.68, 1.84, 38.3], [1.95, 6.94, 37.01], [2.68, 1.84, 35.75], [3.41, 4.02, 34.46], [2.68, 1.84, 33.16], [3.41, 4.02, 31.9], [2.69, 1.83, 30.69], [5.6, 3.29, 40.77], [6.33, 5.48, 39.56], [5.6, 3.29, 38.3], [4.87, 1.11, 37.01], [5.6, 3.29, 35.75], [6.33, 5.48, 34.46], [5.6, 3.29, 33.17], [6.32, 5.49, 31.88], [5.59, 3.3, 30.72], [7.06, 0.38, 40.77], [0.49, 2.57, 39.56], [7.06, 0.38, 38.3], [6.33, 5.48, 37.01], [7.06, 0.38, 35.75], [0.49, 2.56, 34.46], [7.06, 0.38, 33.18], [0.5, 2.56, 31.88], [7.06, 0.37, 30.73], [4.14, 6.21, 40.77], [4.87, 1.11, 39.56], [4.14, 6.21, 38.3], [3.41, 4.02, 37.01], [4.14, 6.21, 35.75], [4.86, 1.11, 34.46], [4.14, 6.21, 33.17], [4.87, 1.11, 31.87], [4.13, 6.22, 30.7]], "largest_force_eV_per_A": 0.067}, "notes_on_the_results": {"warnings": ["Cs₂ZrCl₆'s bare levels, and so the dipole, are those of its partly filled plane, and may be far from a real surface's. So may the line-up, where the crystals hardly bond."]}, "run_times": ["structure search with the learned potential PET-MAD and D3 (81 atoms): 165 s on 16 vCPUs (AMD EPYC).", "r²SCAN+rVV10 potentials and edges of a bulk crystal in our DFT code (9 atoms): 8 s on 16 vCPUs (AMD EPYC).", "HSE06 band edges of a bulk crystal in our DFT code (9 atoms): 10 s on 16 vCPUs (AMD EPYC).", "r²SCAN+rVV10 relaxation of a slab in our DFT code, 3 runs (36 to 81 atoms): 18 to 136 s each on 16 vCPUs (AMD EPYC).", "r²SCAN+rVV10 single point of a slab in our DFT code, 3 runs (36 to 81 atoms): 30 to 185 s each on 16 vCPUs (AMD EPYC)."]}